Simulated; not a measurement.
{"formula": "ZrNi4", "space_group": "Imma", "property": "orbital make-up of the electronic states", "method": {"name": "r²SCAN, with Löwdin's projections of the states", "program": "our DFT code", "known_error": "In our tests on 61 crystals, our DFT code and VASP agreed within 0.05 eV on a centre and 1 point on a share nine times in ten, but another choice of orbitals often changes a share by 10 to 60% of itself, and typically moves a centre by 0.1 eV, or by 0.3 for an early metal's d and 0.7 for a metal's p."}, "notes": ["Our DFT code projects the states on free atoms' orbitals, made orthogonal by Löwdin's method, and our own script averages over energy, so counts and shares are approximate.", "A shell's centre is the mean energy of the middle 80% of its filled states, over all its element's atoms, and its marks are the means around their 10% and 90% points. Its count includes its share of the bonds, so a formally empty shell has one too.", "Energies are from the Fermi level, and states are counted down to −12 eV, or −17 for Zr 4d. A shell may have gaps between its marks, so its centre is a mean and needn't be a level. Weight in a distant band can pull a mark far out, and the centre too.", "Densities of states are of both spins, and are converged to about 5%, except beside narrow peaks and in dips. Those at the Fermi level are averaged over about 0.1 eV, so beside a steep edge they take in its tail.", "The rest of the states lies in shells that aren't named, such as most elements' outer s, or in no orbital, as between the atoms. Most metals' empty p shells aren't projected on, so their neighbours' counts and shares take in part of that weight."], "caution": "The crystal's structure or ground state is in some doubt; see the notes after the results.", "structure": {"cell": {"a": 3.871, "b": 5.262, "c": 12.223}, "sites": [["Zr", "4e", 0, 0.25, 0.3878], ["Ni", "4a", 0, 0, 0], ["Ni", "4e", 0, 0.25, 0.6087], ["Ni", "8h", 0, 0.0285, 0.8032]], "relaxed_in": "r²SCAN", "starting_structure": "a guess, made by putting other elements into a known structure and scaling its cell"}, "values": {"filled_shells": {"Zr 4d": {"electrons_per_atom": 3.2, "centre_eV": -2.98, "lower_mark_eV": -4.7, "upper_mark_eV": -1.0}, "Ni 3d": {"electrons_per_atom": 8.9, "centre_eV": -1.98, "lower_mark_eV": -3.6, "upper_mark_eV": -0.6}}, "states_at_the_fermi_level_per_eV_per_atom": 0.5, "mean_states_per_eV_per_atom_in_ranges_from_the_fermi_level": {"−1.5 to 0 eV": 1.95, "−0.3 to 0 eV": 0.93, "0 to 0.3 eV": 0.49, "0 to 1.5 eV": 0.62}, "shares_at_the_fermi_level_percent": {"Ni 3d": 82, "Zr 4d": 8, "the rest": 11}, "states_at_the_fermi_level_per_eV_per_atom_of_its_element": {"Zr 4d": 0.19, "Ni 3d": 0.51}}, "ground_state": {"method": "r²SCAN", "program": "our DFT code", "energy_above_hull_meV_per_atom": 68, "magnetic_order": "ferromagnetic", "kind_of_order_is_decided_in_this_method": false}, "notes_on_the_results": {"notes": ["Within 1.5 eV of the Fermi level the density of states, per eV and atom and averaged over about 0.1 eV, is highest (2.80) at −1.20 eV. Within 1.5 eV of the Fermi level it is lowest (0.35) at +0.45 eV.", "The remaining notes are on the crystal's structure and ground state.", "Another structure of this formula, one built by analogy with a form of ErNi₄, in space group C2/m, lies 66 meV per atom below the crystal.", "The magnetic order is undecided, since the lowest states are too close to rank with confidence. DFT often gives a metal weak moments that the real one lacks, so this one's may not be real."]}, "run_times": {"this_property": ["Our DFT code, r²SCAN single point with density of states (10 atoms, 10×10×10 k-mesh, 18×18×18 k-mesh for the density of states, spin-polarised): 2.7 min on 16 vCPUs (Intel Xeon)."]}}